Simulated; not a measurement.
{"formula": "Ra2PCl", "space_group": "R-3m", "property": "band gap", "method": {"name": "HSE06, without phonons or spin–orbit coupling, but for the values that name the coupling", "program": "dft", "known_error": "In our tests on 150 semiconductors to which it gave 1 to 4 eV, HSE06 missed the measured gap by 0.3 eV on average, and was up to about 1 eV too narrow in ionic ones."}, "notes": ["The change that spin–orbit coupling makes to the gap is from HSE06 made self-consistent with it.", "In our tests on 16 gaps under 4 eV, HSE06 with the coupling was 0.2 eV narrower than measured on average, and it can be 1 eV narrower in an ionic crystal.", "Coordinates of k are in the reciprocal axes of the conventional cell.", "The remaining notes are on the crystal's structure and ground state.", "Nearly all the compounds of Ra from which the hull is built are copies of like elements' compounds, so a missing competing phase is likelier than usual."], "values": {"band_gap_eV": 1.89, "gap_type": "direct", "valence_top_at": "zone-boundary point k = (0, 0.5, 1)", "conduction_bottom_at": "zone-boundary point k = (0, 0.5, 1)", "least_direct_gap_eV": 1.89, "band_gap_with_spin_orbit_eV": 1.75, "least_direct_gap_with_spin_orbit_eV": 1.75}, "structure": {"cell": {"a": 4.79, "c": 22.999}, "sites": [["Ra", "6c", 0, 0, 0.2578], ["P", "3a", 0, 0, 0], ["Cl", "3b", 0, 0, 0.5]], "relaxed_in": "r²SCAN+rVV10", "starting_structure": "a guess, made by putting other elements into another crystal's structure, with its cell estimated from like compounds, by learned potentials and a fit to DFT's volumes"}, "ground_state": {"method": "r²SCAN+rVV10", "program": "dft", "energy_above_hull_meV_per_atom": 0, "band_gap_eV": 1.39, "band_gap_with_spin_orbit_eV": 1.26, "magnetic_order": "none"}, "run_times": {"this_property": ["HSE06 single point with band energies (4 atoms, 108 k-points, bands at 3 k-points): 33 s on 16 vCPUs (Intel Xeon).", "HSE06 single point (4 atoms, 36 k-points): 9 s on 16 vCPUs (Intel Xeon).", "HSE06+SOC single point (4 atoms, 36 k-points): 77 s on 16 vCPUs (AMD EPYC).", "Together these used 32 vCPU-minutes."]}}